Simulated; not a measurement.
{"formula": "BaCrS3", "space_group": "P6_3/mmc", "property": "altermagnetism and spin splitting", "method": {"name": "r²SCAN", "program": "dft", "known_error": "Its classing of a given order agreed with a second analysis for all 137 antiferromagnets in our tests, so it is as sure as the calculated order and structure."}, "notes": ["In the calculated order, spins are opposed in half of the Cr–Cr pairs at 2.83 Å. The real crystal's pattern can be another.", "The remaining notes are on the crystal's structure and ground state.", "Without a U, r²SCAN can turn an insulating sulfide or selenide with moments into a metal, as r²SCAN did GaV₄S₈ in our tests, though most such metals had no gap in HSE06 either.", "r²SCAN can give a metal moments that are too large, or that the real one lacks, and can choose the wrong order."], "caution": "The crystal's structure or ground state is in some doubt; see the notes after the results.", "values": {"is_altermagnet": false, "largest_spin_moment_within_a_sphere_μB": 2.22}, "structure": {"cell": {"a": 6.716, "c": 5.662}, "sites": [["Ba", "2c", "1/3", "2/3", 0.25], ["Cr", "2a", 0, 0, 0], ["S", "6h", 0.8373, 0.6746, 0.25]], "relaxed_in": "r²SCAN", "starting_structure": "a guess, made by putting other elements into another crystal's structure, and relaxing or resizing it with learned potentials"}, "ground_state": {"method": "r²SCAN", "program": "dft", "energy_above_hull_meV_per_atom": 93, "magnetic_order": "antiferromagnetic"}, "notes_on_the_results": {"notes": ["It isn't an altermagnet, since a translation takes one spin's atoms to the other's, which makes the two spins' bands the same at every k-point. None of the orders that were searched is one.", "The remaining notes are on the crystal's structure and ground state.", "In its magnetic order, a distortion strains the crystal by up to 1.6% and shifts atoms by up to 0.05 Å, which is averaged out in the structure that is given."]}}